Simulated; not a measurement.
{"subject": "a clean grain boundary", "material": "CuAl2 (θ phase)", "boundary": "Σ5 (310)[001] symmetric tilt boundary", "method": "Plane-wave PAW DFT in our DFT code, at 0 K, without vibrations or spin–orbit coupling. The cell is a periodic bicrystal of 84 atoms, with two equivalent boundaries about 13 Å apart. r²SCAN relaxed its atoms (to 0.01 eV/Å, from a shaken start in place of the program's test for saddles) and its third vector, with the other two held at r²SCAN's bulk lattice. The boundary's energy is the bicrystal's excess over the perfect crystal, on the same k-points in the plane. The work of separation is the energy to part one boundary into two faces in the same repeat, so it has no plastic work and no larger reconstruction. The faces are as the cut leaves them, and may keep part of the boundary. r²SCAN relaxed the faces on a coarser mesh, and their energy is on the bicrystal's. The values in PBEsol and RPBE are single points on r²SCAN's structures, scaled evenly to each method's own bulk volume. The bicrystal's mesh has 102 k-points, a Gaussian smearing of 0.15 eV is extrapolated to none, and the smooth cutoff's middle is 450 eV in r²SCAN, 450 eV in PBEsol and 450 eV in RPBE. The search for lower electronic states was on for these energies.", "search": "Potentials only proposed the structures. 829 trials, many with annealing, varied the grains' slide and the boundary's number of atoms, in repeats of up to 2 coincidence cells, at the crystal's own composition. Most ran on the learned potential NEP89, and the learned potential PET-MAD ranked the best. The first two searches, which were independent, ended on the same energy. r²SCAN relaxed 2 candidates, and this is the lowest that ended soundly, or the simplest within 0.003 J/m² plus 0.7% of it. The cut is the weakest that the potential found among 85 flat and wavy ones, with the two weakest compared in r²SCAN.", "lab_check": "Our energies of conducting compounds' boundaries have no lab check, as we found no usable measurement.", "our_tests": "These are of samples from all our crystals. Of 62 boundaries searched again, about three times as long and from other seeds, 4 fell by 3 to 5% in energy and no other by over 1%. In 30, grains 1.7 times as thick changed the energy by 1.3% on average (at most 6.5%), and the excess volume by 0.03 Å (10% of its mean). Relaxing 13 again, with no symmetry and the program's own tolerances and test for saddles, left 12 within 0.5%, while one grain of the other transformed. On six, VASP's r²SCAN was within 3% of our DFT code's in the work of separation, and in the energy within 4%, or 0.003 J/m² for a twin of 0.02.", "doubts": ["Its work of separation is an upper bound, as a larger repeat or a further search may find a weaker cut."], "geometry": {"relation": "The upper grain is the lower one turned by 180° about the boundary's normal.", "disorientation_deg": 36.9, "lower_grain's_directions": {"x": "[001]", "y": "[1-30]"}, "r²SCAN_lattice_constants_A": [6.001, 6.001, 4.8], "in_series": ["symmetric tilt about [001], at 36.9° (the tilt angle, which is 0° on (100))", "twins by 180° about the boundary's normal"]}, "boundary_energy_J_m2": {"r²SCAN": 0.273, "PBEsol": 0.285, "RPBE": 0.25}, "work_of_separation_J_m2": {"r²SCAN": 2.49, "PBEsol": 2.67, "RPBE": 2.0}, "agreement": "The methods agree on the sign of the boundary's energy, and span 13% of r²SCAN's value. The methods agree on the sign of the work of separation, and span 27% of r²SCAN's value.", "r²SCAN_form": {"about": "A bond joins unlike atoms within 3.2 Å, so any between like atoms go uncounted. An atom is disturbed if its nearest shells, of twelve or more atoms, lie, as a root mean square, over a tenth of the shortest bond from their places in either grain. A hole's radius is the distance from its middle to the nearest nucleus. Counts are for one boundary.", "excess_volume_A3_per_A2": 0.07, "repeat_in_coincidence_cells": 1, "repeat's_area_A2": 45.5, "the_boundary's_plane_is": "a mirror", "disturbed_atoms_per_nm2": 22.0, "net_bonds_missing_per_nm2": 0.0, "bonds_cut_in_separation_per_nm2": 26.3, "shortest_distances_A": {"bicrystal": {"Al–Al": 2.64, "Al–Cu": 2.38, "Cu–Cu": 2.35}, "bulk": {"Al–Al": 2.7, "Al–Cu": 2.56, "Cu–Cu": 2.4}}, "roomiest_hole's_radius_A": {"bicrystal": 1.96, "bulk": 1.85}}, "r²SCAN_sites": {"about": "The 12 most disturbed of the boundary's unlike sites, and then the bulk's.", "columns": ["element", "height_over_the_boundary_A", "in_each_repeat", "bonds", "shortest_bond_A", "mean_bond_A", "voronoi_volume_A3", "bader_charge_e"], "rows": [["Al", 0.0, 1, 4, 2.38, 2.38, 13.7, 1.2], ["Al", 0.0, 1, 4, 2.83, 2.83, 17.2, 0.56], ["Al", 0.0, 1, 2, 2.54, 2.54, 15.5, 0.13], ["Cu", 0.0, 2, 8, 2.53, 2.57, 12.3, -2.05], ["Al", 0.0, 1, 6, 2.63, 2.66, 16.2, 1.28], ["Cu", 1.99, 4, 8, 2.38, 2.57, 12.3, -2.02], ["Al", 2.27, 2, 4, 2.52, 2.53, 15.4, 1.29], ["Al", 1.51, 2, 4, 2.58, 2.59, 15.9, 0.98], ["Al", 1.64, 2, 4, 2.53, 2.53, 16.0, 1.12], ["Al", 3.62, 2, 4, 2.54, 2.55, 15.6, 1.04], ["Al", 2.25, 2, 4, 2.56, 2.56, 15.7, 1.04], ["Cu", 3.79, 4, 8, 2.52, 2.56, 12.2, -2.06], ["Cu", "bulk", null, 8, 2.56, 2.56, 12.1, -2.11], ["Al", "bulk", null, 4, 2.56, 2.56, 15.6, 1.06]]}, "r²SCAN_other_forms": [{"repeat_in_coincidence_cells": 2, "boundary_energy_J_m2": 0.38, "excess_volume_A3_per_A2": 0.06}], "r²SCAN_structure": {"about": "The relaxed bicrystal, in Cartesian Å. One boundary lies at z = 13.35, and the other at about 0.", "cell": [[4.8, 0.0, 0.0], [2.4, 9.489, 0.0], [0.0, 0.0, 26.702]], "atoms": ["Al 4.80 6.38 0.00", "Al 4.80 3.39 0.00", "Al 2.40 5.23 0.00", "Al 2.40 8.30 0.00", "Cu 1.20 1.06 0.00", "Cu 3.60 1.06 0.00", "Al 4.80 8.80 1.51", "Al 2.40 2.55 1.64", "Cu 5.97 4.74 1.99", "Cu 3.63 4.74 1.99", "Al 4.80 0.72 2.25", "Al 2.40 6.95 2.27", "Al 4.80 3.12 3.52", "Al 4.80 6.30 3.62", "Cu 6.00 8.56 3.79", "Cu 3.60 8.56 3.79", "Al 2.40 1.30 4.08", "Al 2.40 4.50 4.22", "Al 2.40 6.93 5.38", "Al 4.80 0.59 5.47", "Cu 1.20 2.83 5.73", "Cu 3.60 2.83 5.73", "Al 4.80 5.08 6.01", "Al 4.80 8.29 6.05", "Al 2.40 1.20 7.30", "Al 2.40 4.41 7.35", "Cu 3.60 6.66 7.62", "Cu 6.00 6.66 7.62", "Al 2.40 8.90 7.88", "Al 4.80 2.55 7.97", "Al 4.80 4.99 9.13", "Al 4.80 8.19 9.27", "Cu 3.60 0.93 9.56", "Cu 1.20 0.93 9.56", "Al 2.40 3.19 9.73", "Al 2.40 6.37 9.83", "Al 4.80 2.54 11.08", "Al 2.40 8.77 11.10", "Cu 3.57 4.74 11.36", "Cu 1.23 4.74 11.36", "Al 4.80 6.94 11.71", "Al 2.40 0.69 11.84", "Al 2.40 3.11 13.35", "Al 2.40 6.09 13.35", "Al 4.80 4.26 13.35", "Al 4.80 1.19 13.35", "Cu 6.00 8.43 13.35", "Cu 3.60 8.43 13.35", "Al 2.40 0.69 14.87", "Al 4.80 6.94 14.99", "Cu 1.23 4.74 15.34", "Cu 3.57 4.74 15.34", "Al 2.40 8.77 15.60", "Al 4.80 2.54 15.62", "Al 2.40 6.37 16.87", "Al 2.40 3.19 16.97", "Cu 1.20 0.93 17.14", "Cu 3.60 0.93 17.14", "Al 4.80 8.19 17.43", "Al 4.80 4.99 17.57", "Al 4.80 2.55 18.73", "Al 2.40 8.90 18.82", "Cu 6.00 6.66 19.08", "Cu 3.60 6.66 19.08", "Al 2.40 4.41 19.36", "Al 2.40 1.20 19.40", "Al 4.80 8.29 20.65", "Al 4.80 5.08 20.70", "Cu 3.60 2.83 20.97", "Cu 1.20 2.83 20.97", "Al 4.80 0.59 21.24", "Al 2.40 6.93 21.32", "Al 2.40 4.50 22.49", "Al 2.40 1.30 22.62", "Cu 3.60 8.56 22.91", "Cu 6.00 8.56 22.91", "Al 4.80 6.30 23.08", "Al 4.80 3.12 23.19", "Al 2.40 6.95 24.43", "Al 4.80 0.72 24.46", "Cu 3.63 4.74 24.72", "Cu 5.97 4.74 24.72", "Al 2.40 2.55 25.06", "Al 4.80 8.80 25.19"]}, "run_times": ["search for the boundary's low forms, on the learned potential NEP89 (in LAMMPS) and the learned potential PET-MAD, 2 runs: 437 to 447 s each on 16 vCPUs (AMD EPYC).", "r²SCAN relaxation of the bulk, in our DFT code (6 atoms): 121 s on 16 vCPUs (AMD EPYC).", "r²SCAN relaxation of one form of the boundary, with single points of it and of the perfect crystal, in our DFT code (84 atoms): 90 s on 16 vCPUs (AMD EPYC).", "r²SCAN relaxation of one form of the boundary, with single points of it and of the perfect crystal, in our DFT code (168 atoms): 180 s on 32 vCPUs (AMD EPYC).", "choice of the supercell (168 atoms): 2 s on 16 vCPUs (Intel Xeon).", "r²SCAN relaxation of the boundary's supercell, in our DFT code, 2 runs (168 atoms): 43 to 62 s each on 16 vCPUs (AMD EPYC).", "search for the weakest cut, on the learned potential PET-MAD (84 atoms): 48 s on 16 vCPUs (Intel Xeon).", "r²SCAN relaxation and single point of the cleaved cell, in our DFT code, 2 runs (84 atoms): 420 to 531 s each on 16 vCPUs (AMD EPYC).", "r²SCAN single points of the bicrystal and the perfect crystal, in our DFT code (84 atoms): 508 s on 16 vCPUs (AMD EPYC).", "PBEsol relaxation of the bulk, in our DFT code (6 atoms): 106 s on 16 vCPUs (AMD EPYC).", "PBEsol single points of the bicrystal and the perfect crystal, in our DFT code (84 atoms): 132 s on 16 vCPUs (AMD EPYC).", "PBEsol single point of the cleaved cell, in our DFT code (84 atoms): 184 s on 16 vCPUs (AMD EPYC).", "RPBE relaxation of the bulk, in our DFT code (6 atoms): 94 s on 16 vCPUs (AMD EPYC).", "RPBE single points of the bicrystal and the perfect crystal, in our DFT code (84 atoms): 133 s on 16 vCPUs (AMD EPYC).", "RPBE single point of the cleaved cell, in our DFT code (84 atoms): 190 s on 16 vCPUs (AMD EPYC).", "r²SCAN single points of the bicrystal and the perfect crystal, in our DFT code (168 atoms): 538 s on 32 vCPUs (AMD EPYC)."]}